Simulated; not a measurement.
{"material": "amorphous Si₆₁Al₃₀Ti₉ oxynitride with 7% N", "family": "silicate, aluminate and oxynitride glasses", "design": {"Al": 30, "Mg": 0, "Sr": 0, "La": 0, "Y": 0, "Sc": 0, "Ta": 0, "Ti": 9, "nitrogen": 7}, "nominal_atomic_percent": {"Si": 21.88, "Al": 10.76, "Ti": 3.23, "O": 59.64, "N": 4.49}, "method": "One small cell of this glass, which a learned potential quenched from the melt. r²SCAN in the DFT code relaxed the atoms without spin, in a cell whose volume the potential had set, and HSE06 was run on the result. A gap lies between a cell's highest filled and lowest empty levels at Γ, so tail and defect states count. The formation energy is from the elements' crystals and O₂ and N₂ molecules, with no correction. The quench is many orders of magnitude faster than any real melt's, and the glass has no hydrogen or pores, so a deposited film may be denser or lighter. This composition may crystallise, unmix or lose nitrogen when it is really melted.", "check_against_measurements": "None of these values has been checked against measurements.", "atoms_in_the_cell": {"Al": 9, "N": 3, "O": 47, "Si": 17, "Ti": 2}, "shows_crystalline_order": false, "formation_energy_ev_per_atom": -2.834, "r2scan_gap_ev": 3.041, "hse06_gap_ev": 4.283, "relaxation": {"converged": true, "steps": 8, "energy_change_ev": -0.151, "largest_force_left_ev_per_angstrom": 0.04}, "structure_from_the_learned_potential": {"cubic_cell_side_angstrom": 10.254, "positions_angstrom": {"Al": [[0.096, 0.48, 7.513], [7.034, 5.83, 1.224], [0.481, 8.509, 3.842], [7.617, 9.118, 8.412], [4.946, 2.138, 3.528], [7.055, 6.215, 8.152], [4.737, 8.167, 7.322], [4.77, 9.137, 9.923], [8.87, 5.003, 2.959]], "N": [[9.104, 8.112, 4.775], [3.076, 0.976, 6.789], [2.346, 5.627, 8.328]], "O": [[5.997, 3.335, 0.175], [2.985, 8.403, 7.413], [6.876, 0.235, 5.402], [0.712, 10.157, 3.378], [4.342, 2.99, 2.122], [1.286, 0.441, 8.727], [7.885, 7.58, 7.393], [9.142, 1.417, 4.549], [9.841, 2.101, 7.307], [2.877, 2.665, 8.953], [0.743, 10.173, 5.908], [3.822, 4.787, 10.213], [8.531, 4.657, 4.608], [7.566, 2.725, 6.162], [8.447, 3.011, 9.595], [3.998, 7.517, 9.776], [7.924, 4.195, 1.639], [1.866, 6.345, 0.681], [5.892, 9.502, 0.934], [3.792, 0.209, 9.427], [7.944, 6.589, 2.631], [2.393, 5.932, 3.284], [8.971, 9.624, 7.303], [5.852, 8.992, 8.413], [2.22, 3.541, 6.665], [0.447, 7.513, 2.467], [7.631, 4.844, 7.216], [6.692, 2.376, 3.818], [6.414, 8.296, 4.034], [1.235, 5.757, 5.734], [8.13, 9.261, 2.36], [4.668, 9.018, 5.736], [0.226, 7.46, 7.229], [5.954, 4.856, 5.28], [7.244, 6.281, 9.834], [4.521, 4.246, 7.456], [3.759, 6.17, 5.521], [5.5, 6.56, 7.289], [10.107, 4.882, 7.889], [0.187, 4.94, 2.299], [8.166, 9.632, 9.934], [7.578, 1.405, 1.264], [4.863, 0.349, 3.644], [1.491, 2.083, 4.709], [2.019, 8.066, 4.748], [5.476, 5.407, 1.775], [4.035, 2.725, 4.883]], "Si": [[0.414, 0.913, 4.565], [3.036, 6.199, 9.839], [0.939, 5.959, 7.344], [2.758, 2.327, 5.736], [4.824, 4.101, 1.078], [2.355, 6.431, 4.801], [1.22, 6.154, 2.139], [7.49, 2.908, 0.651], [9.18, 8.13, 6.486], [7.42, 10.011, 1.069], [5.694, 9.645, 4.61], [2.988, 4.007, 8.031], [2.778, 1.064, 8.541], [7.58, 1.629, 4.911], [7.925, 8.064, 3.468], [7.399, 4.29, 5.656], [4.856, 5.349, 6.337]], "Ti": [[2.707, 9.479, 6.095], [8.964, 3.477, 7.929]]}}, "structure_relaxed_by_dft": {"cubic_cell_side_angstrom": 10.254, "positions_angstrom": {"Al": [[0.127, 0.451, 7.529], [7.014, 5.848, 1.205], [0.51, 8.536, 3.821], [7.639, 9.075, 8.448], [4.89, 2.14, 3.525], [7.064, 6.209, 8.146], [4.729, 8.144, 7.394], [4.787, 9.152, 9.962], [8.87, 4.996, 2.931]], "N": [[9.121, 8.123, 4.761], [3.055, 0.988, 6.784], [2.336, 5.626, 8.332]], "O": [[6.003, 3.352, 0.159], [2.981, 8.485, 7.424], [6.88, 0.234, 5.403], [0.712, 10.184, 3.372], [4.334, 2.993, 2.102], [1.31, 0.432, 8.745], [7.863, 7.585, 7.365], [9.119, 1.399, 4.551], [9.857, 2.071, 7.308], [2.884, 2.652, 8.975], [0.749, 10.164, 5.912], [3.839, 4.774, 10.155], [8.503, 4.653, 4.58], [7.573, 2.732, 6.164], [8.418, 3.017, 9.545], [4.009, 7.525, 9.719], [7.915, 4.211, 1.611], [1.917, 6.344, 0.699], [5.913, 9.504, 0.972], [3.833, 0.224, 9.438], [7.945, 6.608, 2.612], [2.394, 5.915, 3.279], [8.992, 9.598, 7.335], [5.872, 8.976, 8.457], [2.199, 3.547, 6.71], [0.456, 7.519, 2.468], [7.647, 4.86, 7.192], [6.65, 2.352, 3.819], [6.419, 8.314, 4.024], [1.225, 5.75, 5.713], [8.15, 9.285, 2.37], [4.719, 8.983, 5.8], [0.185, 7.401, 7.245], [5.943, 4.853, 5.271], [7.236, 6.325, 9.824], [4.507, 4.208, 7.436], [3.757, 6.182, 5.525], [5.479, 6.528, 7.314], [10.126, 4.826, 7.87], [0.188, 4.948, 2.283], [8.194, 9.646, 9.947], [7.569, 1.422, 1.246], [4.792, 0.345, 3.739], [1.472, 2.089, 4.722], [2.021, 8.07, 4.749], [5.454, 5.421, 1.746], [3.999, 2.769, 4.886]], "Si": [[0.404, 0.907, 4.577], [3.053, 6.199, 9.83], [0.938, 5.918, 7.318], [2.726, 2.363, 5.741], [4.825, 4.099, 1.059], [2.351, 6.439, 4.788], [1.227, 6.159, 2.141], [7.489, 2.918, 0.625], [9.183, 8.123, 6.474], [7.439, 10.029, 1.075], [5.688, 9.636, 4.644], [2.991, 4.0, 8.072], [2.793, 1.055, 8.56], [7.564, 1.626, 4.907], [7.931, 8.082, 3.463], [7.393, 4.295, 5.651], [4.836, 5.332, 6.334]], "Ti": [[2.762, 9.515, 6.065], [8.97, 3.439, 7.892]]}}, "run_times": ["a learned potential's quench at 7 K/ps in LAMMPS, 4 melts to a run, 4 runs (399 to 404 atoms): 3,995 to 4,216 s each on 4 vCPUs (AMD EPYC).", "a learned potential's quench of 6 small cells in LAMMPS (81 atoms): 217 s on 4 vCPUs (AMD EPYC).", "r²SCAN relaxation, 6 runs (78 to 81 atoms): 32 to 72 s each on 16 vCPUs (AMD EPYC, Intel Xeon).", "r²SCAN single point, 6 runs (78 to 81 atoms): 6 to 8 s each on 16 vCPUs (AMD EPYC).", "HSE06 single point, 6 runs (78 to 81 atoms): 13 to 24 s each on 16 vCPUs (AMD EPYC, Intel Xeon)."]}